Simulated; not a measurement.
{"property": "cleavage with guests", "host": "Ag", "host_structure": "fcc", "plane": "(1 1 1)", "guest": "Ge on Ag sites", "coverage": "3.42 per nm², which is 1 in 4 of the plane's own cells", "series": ["The cleavage of fcc Ag on (1 1 1), with guests on Ag sites, 1 in 4 cells", "The cleavage of fcc Ag on (1 1 1), with Ge on Ag sites"], "definition": "The guests lie in an ordered sheet at the cut. The work of separation is the energy to part the crystal at a cut, per unit area, and so is the sum of the two new faces' energies. The rigid one moves the two sides apart with no atom relaxed, and the traction is its slope with the opening. The relaxed work's change for each guest is the guest's energy on the new face less that in the crystal, which is the segregation energy in Rice and Wang's theory of embrittlement. A negative one weakens the crystal. The number of guests is fixed, as in a fast fracture, and every cell is neutral. The relaxed work takes them from their lowest form in the crystal to their lowest on a face, and the rigid one parts the crystal as it has relaxed around them. The rigid values are those of one cut. The cut one layer further along, or one that leaves the guests on the other half, can be weaker. Other defects of the same atoms in the crystal, such as an interstitial guest beside a vacancy, weren't searched, and may be lower. The z axis is the plane's normal, so a slab's upper face is (1 1 1).", "method": "r²SCAN in VASP 6.6.1 (a patched build), on 28 sites that are 16.6 Å thick, in a cell of 5.81 × 5.81 Å at 60°, with about 12.5 Å of vacuum once they're apart. The learned potential PET-MAD ranked the plane's cuts, of which r²SCAN's lowest was taken, and searched the clean faces for a reconstruction in this cell. It then relaxed the guest from the faces' outermost Ag sites, and from each sort of Ag site in the crystal, in 22 relaxations. r²SCAN relaxed the lowest forms, and every value and structure here is DFT's. In the crystal the plane's lattice and the cell's lean were held, and its height relaxed on the coarser mesh, so the traction at no opening isn't quite zero. The guest was given no moment of its own in its relaxations. Proposed forms in which a layer peels off, or a whole dense plane of a clean face slides onto other sites, were left out, since in a metastable crystal they begin another phase. The slab's middle, with 4 of its atoms, was held as in the crystal. The rest was relaxed on 27 k-points, and the energy is on 81 k-points, with Methfessel–Paxton smearing of 0.3 eV and, where its faces differ, a dipole correction. A relaxation had that only if the slab has a gap and its two vacuum levels differ by over 1 eV. The closed cell has the same points in the plane, and its cut was opened by lengthening its third vector, with fewer points along that as it opens, which can move the curve's tail by up to 3% of the work. All values are from plane waves to 600 eV and the PAW datasets Ag_sv_GW and Ge_d_GW. Stresses were corrected for the basis's Pulay stress. The clean cells were run without spin. PBEsol, RPBE and r²SCAN+rVV10 repeated the key energies, and the traction at r²SCAN's peak, as single points on its structures, strained to their own lattices, but for r²SCAN+rVV10, which is on r²SCAN's. The other functionals had the starting moments of r²SCAN's magnetic states, and tried no others. Bader's charges are from critic2. Neighbours are listed out to 3.54 Å, or to 1.22 times the nearest one's distance if that is more, and gaps are those on the k-mesh. There is no spin–orbit coupling, zero-point motion or temperature.", "known_errors": "On the cases calculated so far, the main method missed its check against published measurements, most of them taken from abstracts or at second hand: against solutes' measured enthalpies of segregation to elements' surfaces, the sign was right in 63 of 69. The size was off by 85% (0.33 eV) at the median of 30, and typically 1.7 times the measured one, and the order was right in 87% of the pairs whose measurements differ by over 30%. In a few tests, a finer k-mesh, a thicker slab or single points in a second code, our DFT code, moved a guest's change in the relaxed work by about 0.01 eV, or under 1% of its cell's work. A harder search of 9 random cases moved none by over 0.01 eV. Those forms are included, but a face, or a guest on a site, may have a lower one too. The changes in the rigid work and the traction depend far more on the guest's form, and on how it lies to the cut: with N in AlN, two equally low forms give the first as 0.0 and −1.0 eV. ", "change_in_the_relaxed_work_eV_per_guest": {"r2SCAN": -0.37, "PBEsol": -0.34, "RPBE": -0.21, "r2SCAN+rVV10": -0.39}, "agreement_on_that_change": "The methods agree on the sign. They span 0.18 eV, or 55% of their mean size.", "change_in_the_relaxed_work_percent": {"r2SCAN": -10.9, "PBEsol": -9.2, "RPBE": -9.5, "r2SCAN+rVV10": -8.9}, "change_in_the_rigid_work_eV_per_guest": {"r2SCAN": -0.37, "PBEsol": -0.34, "RPBE": -0.2, "r2SCAN+rVV10": -0.39}, "change_in_the_peak_traction_percent": {"r2SCAN": -10.0, "PBEsol": -8.4, "RPBE": -7.0, "r2SCAN+rVV10": -8.9}, "agreement_on_the_traction's_change": "The methods agree on the sign. They span 3 percentage points, or 35% of their mean size.", "relaxed_work_of_separation_J_per_m2": {"with_guests": {"r2SCAN": 1.669, "PBEsol": 1.87, "RPBE": 1.036, "r2SCAN+rVV10": 2.18}, "clean": {"r2SCAN": 1.872, "PBEsol": 2.06, "RPBE": 1.144, "r2SCAN+rVV10": 2.39}}, "peak_traction_GPa": {"with_guests": {"r2SCAN": 11.0, "PBEsol": 13.1, "RPBE": 8.11, "r2SCAN+rVV10": 12.7}, "clean": {"r2SCAN": 12.2, "PBEsol": 14.3, "RPBE": 8.72, "r2SCAN+rVV10": 14.0}}, "cut": {"bonds_broken_in_the_cell": "12 Ag–Ag of 2.90 Å", "outermost_atoms": "4 Ag on both faces", "gap_between_its_atomic_planes_ang": 2.37}, "perfect_crystal_r2SCAN": {"space_group": "Fm-3m (225)", "conventional_cell_to_which_the_indices_refer": {"a_ang": 4.106}, "atoms": [{"element": "Ag", "neighbours_ang": "12 Ag at 2.903", "bader_charge_e": 0.0}]}, "guest_in_the_crystal_r2SCAN": {"distance_from_the_cut's_middle_ang": 1.19, "neighbours_ang": "12 Ag at 2.903", "bader_charge_e": 0.01, "expansion_along_the_normal_ang": 0.01, "starts_on_the_coarser_mesh": [{"start": "one of the search's", "ended": "as the one given"}], "structure": {"cell_ang": [[5.807, 0.0, 0.0], [2.903, 5.029, 0.0], [-2.903, -1.676, 16.609]], "atoms_ang": ["Ag 1.452 0.838 1.210", "Ag 2.907 1.679 3.561", "Ag 4.355 2.514 5.938", "Ag 5.808 3.353 8.307", "Ag 7.259 4.191 10.686", "Ag 8.710 5.029 13.052", "Ag 2.904 3.353 1.184", "Ag 4.355 4.186 3.561", "Ag 5.808 5.028 5.930", "Ag 7.259 5.865 8.307", "Ag 8.714 6.703 10.675", "Ag 10.162 7.543 13.052", "Ag 11.614 8.381 15.423", "Ag 4.355 0.838 1.184", "Ag 5.803 1.679 3.561", "Ag 7.259 2.516 5.930", "Ag 8.709 3.353 8.307", "Ag 10.162 4.195 10.675", "Ag 11.614 5.029 13.052", "Ag 13.065 5.867 15.423", "Ag 5.807 3.353 1.184", "Ag 7.259 4.191 3.550", "Ag 8.709 5.028 5.930", "Ag 10.162 5.867 8.299", "Ag 11.610 6.703 10.675", "Ag 13.065 7.543 13.026", "Ag 14.517 8.381 15.423", "Ge 10.162 5.867 15.423"]}}, "guest_on_a_face_r2SCAN": {"face": "upper", "height_over_the_host's_outermost_atom_ang": -0.02, "neighbours_ang": "3 Ag at 2.878, 6 Ag at 2.904", "bader_charge_e": -0.05, "work_function_eV": {"upper_face": 4.46, "lower_face": 4.36}, "starts_on_the_coarser_mesh": [{"start": "one of the search's", "ended": "as the one given"}], "structure": {"cell_ang": [[5.807, 0.0, 0.0], [2.903, 5.029, 0.0], [0.0, 0.0, 26.7]], "atoms_ang": ["Ag 1.451 0.838 6.303", "Ag 2.903 1.676 8.650", "Ag 4.354 2.514 11.002", "Ag 5.806 3.352 13.362", "Ag 7.258 4.190 15.752", "Ag 8.717 5.033 18.098", "Ag 2.904 3.351 6.307", "Ag 4.354 4.190 8.650", "Ag 5.803 5.030 11.003", "Ag 7.258 5.867 13.362", "Ag 8.709 6.705 15.721", "Ag 10.161 7.535 18.098", "Ag 11.613 8.381 20.466", "Ag 4.354 0.839 6.307", "Ag 5.806 1.676 8.650", "Ag 7.258 2.510 11.003", "Ag 8.710 3.352 13.362", "Ag 10.161 4.190 15.721", "Ag 11.606 5.033 18.098", "Ag 13.065 5.866 20.466", "Ag 5.805 3.351 6.307", "Ag 7.258 4.190 8.660", "Ag 8.713 5.030 11.003", "Ag 10.161 5.867 13.362", "Ag 11.614 6.705 15.721", "Ag 13.065 7.543 18.068", "Ag 14.517 8.381 20.466", "Ge 10.161 5.867 20.444"]}}, "clean_slab_r2SCAN": {"work_function_eV": 4.35, "largest_move_from_the_crystal's_sites_ang": 0.04}, "rigid_opening_with_guests_r2SCAN": {"columns": ["opening_ang", "energy_J_per_m2", "traction_GPa"], "rows": ["0 | 0.0 | 0.29", "0.25 | 0.139 | 9.09", "0.45 | 0.345 | 10.9", "0.5 | 0.4 | 11.0", "0.65 | 0.564 | 10.6", "0.9 | 0.814 | 9.24", "1.4 | 1.189 | 5.89", "2.2 | 1.5 | 2.36", "apart | 1.674 | –"]}, "rigid_opening_clean_r2SCAN": {"columns": ["opening_ang", "energy_J_per_m2", "traction_GPa"], "rows": ["0 | 0.0 | 0.26", "0.25 | 0.153 | 10.1", "0.45 | 0.381 | 12.1", "0.51 | 0.454 | 12.2", "0.65 | 0.623 | 11.8", "0.9 | 0.9 | 10.3", "1.4 | 1.323 | 6.54", "2.2 | 1.673 | 2.67", "apart | 1.878 | –"]}, "run_times": ["r²SCAN relaxation of the crystal, in VASP (1 atoms): 276 s on 16 vCPUs (AMD EPYC).", "a search of cuts and their faces on the learned potential PET-MAD (7 atoms): 54 s on 16 vCPUs (AMD EPYC).", "r²SCAN relaxation of a slab, in VASP (7 atoms): 271 s on 16 vCPUs (AMD EPYC).", "r²SCAN relaxation of a slab, from a shake, in VASP (7 atoms): 383 s on 16 vCPUs (Intel Xeon).", "a search of faces in a wider cell on the learned potential PET-MAD (28 atoms): 202 s on 16 vCPUs (AMD EPYC).", "r²SCAN relaxation of a slab, in VASP, 2 runs (28 atoms): 519 to 941 s each on 32 vCPUs (AMD EPYC, Intel Xeon).", "r²SCAN relaxation of a slab, from a shake, in VASP (28 atoms): 3,280 s on 32 vCPUs (AMD EPYC).", "a search of a guest's sites on the learned potential PET-MAD (28 atoms): 81 s on 16 vCPUs (AMD EPYC).", "r²SCAN single point of the closed cell, in VASP, 3 runs (28 atoms): 785 to 1,174 s each on 32 vCPUs (AMD EPYC, Intel Xeon).", "r²SCAN single point of a slab, in VASP, 4 runs (28 atoms): 862 to 1,424 s each on 32 vCPUs (AMD EPYC).", "r²SCAN single point of a partly opened cut, in VASP, 14 runs (28 atoms): 874 to 1,655 s each on 32 vCPUs (AMD EPYC, Intel Xeon).", "PBEsol relaxation of the crystal, in VASP (1 atoms): 75 s on 16 vCPUs (AMD EPYC).", "PBEsol single point of the closed cell, in VASP, 2 runs (28 atoms): 376 to 702 s each on 32 vCPUs (AMD EPYC).", "PBEsol single point of a slab, in VASP, 4 runs (28 atoms): 514 to 689 s each on 32 vCPUs (AMD EPYC, Intel Xeon).", "PBEsol single point of a partly opened cut, in VASP, 2 runs (28 atoms): 509 to 663 s each on 32 vCPUs (AMD EPYC, Intel Xeon).", "RPBE relaxation of the crystal, in VASP (1 atoms): 79 s on 16 vCPUs (AMD EPYC).", "RPBE single point of the closed cell, in VASP, 2 runs (28 atoms): 450 to 1,632 s each on 32 vCPUs (Intel Xeon).", "RPBE single point of a slab, in VASP, 4 runs (28 atoms): 592 to 1,372 s each on 32 vCPUs (AMD EPYC, Intel Xeon).", "RPBE single point of a partly opened cut, in VASP, 2 runs (28 atoms): 709 to 988 s each on 32 vCPUs (AMD EPYC).", "r²SCAN+rVV10 single point of the closed cell, in VASP, 2 runs (28 atoms): 1,141 to 1,274 s each on 32 vCPUs (AMD EPYC).", "r²SCAN+rVV10 single point of a slab, in VASP, 4 runs (28 atoms): 683 to 1,243 s each on 32 vCPUs (AMD EPYC, Intel Xeon).", "r²SCAN+rVV10 single point of a partly opened cut, in VASP, 2 runs (28 atoms): 1,078 to 1,148 s each on 32 vCPUs (AMD EPYC, Intel Xeon).", "r²SCAN relaxation of the crystal with its guest, in VASP (28 atoms): 1,477 s on 32 vCPUs (AMD EPYC)."]}